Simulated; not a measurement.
{"material": "P6₃mc CdS(0001)A on R-3 NiTiO₃(0001)", "family": "junctions of semiconductors and insulators", "design": {"substrate": "NiTiO3", "film": "CdS", "fit": 1}, "method": "One abrupt interface between two stoichiometric slabs in vacuum, at 0 K, with the film strained to the substrate. Indices are on the axes of each space group's standard setting. Each crystal was relaxed beforehand in r²SCAN+rVV10 in VASP. The learned potential PET-MAD ranked its faces and endings, and with D3 chose the arrangement, and but for magnetic metals and some other magnets set the film's thinning and inner displacements and each slab's far face, which DFT holds as they are. r²SCAN+rVV10 in our DFT code (PAW, 480 eV, dipole correction) relaxed up to 6 Å on each side of the interface, and the same atoms of each slab alone, for up to three pairs of endings. The values are those of the pair with the highest work of separation less the cost of its two cuts, which is the potential's less what the bare slabs gain in DFT. Band edges are those of the unstrained bulk crystals in HSE06, plus any spin–orbit shift from r²SCAN in VASP, lined up by the atoms' potentials in each slab's middle, and followed to the interface along any field there.", "check_against_measurements": {"summary": "The valence offsets were compared with published measurements on 103 pairs, whatever face was measured, and the conduction offsets on 40, many of them derived from measured gaps. They were 0.91 and 0.93 eV off (root mean square). Half of the valence offsets were within 0.38 eV, but 19 missed by over 1 eV, and the worst by 3.9 eV. Sorted afterwards, those with a face that is said to be made neutral by a partly filled plane, or with a warning of a field, did no better than predicting no change, and those with a gap of over 6 eV were about 1.2 eV off. The work and the dipole are unchecked. About a fifth of the library was added after this comparison: most of its magnets, ordered alloys and semimetals, every crystal of over 24 atoms, and those with Pr, Nd or a noble gas.", "properties": {"valence offset": {"bar": "missed, with a mean error in a change of 0.92 eV, against a bar of 0.35 and 1.76 for predicting no change", "least_change_taken_as_resolved": "0.95 eV"}, "conduction offset": {"bar": "missed, with a mean error in a change of 0.70 eV, against a bar of 0.35 and 1.42 for predicting no change", "least_change_taken_as_resolved": "0.95 eV"}}}, "known_limit": "Our DFT code often warns that a k-mesh, which is shifted off Γ, lacks the crystal's symmetry. For 107 bulk crystals with that warning, the HSE06 gaps were within 0.1 eV of VASP's. Its effect on the slabs is untested.", "warnings": ["HSE06 can miss a magnet's gap by over 1 eV. It makes those of iron(III)'s and chromium(III)'s oxides too wide, and those of manganese(II)'s compounds too narrow.", "Nothing tests how far the two crystals would react in time, or whether this interface could be grown. Other faces, endings or oxygen contents can give very different values."], "caution": "Some of these results are doubtful; see the notes after them.", "substrate": {"formula": "NiTiO3", "space_group": "R-3", "lattice_lengths_A": [5.018, 5.018, 13.658], "face": "(0001)", "cells_in_the_ending": 1, "outer_planes_before_relaxing": "Ni, O₃ at 0.9 Å, Ti at 1.7 Å, Ti at 2.4 Å", "on_the_relaxed_bare_face": "each element's outermost atom lies at a depth of 0.0 Å for Ni, 0.5 Å for O and 1.3 Å for Ti", "hse06_gap_eV": 4.17, "r2scan_rvv10_gap_without_spin_orbit_coupling_eV": 2.34, "spin_orbit_coupling_included": false, "bare_ionisation_energy_eV": 6.54, "bare_electron_affinity_eV": 2.37}, "film": {"formula": "CdS", "space_group": "P6_3mc", "lattice_lengths_A": [4.149, 4.149, 6.761], "face": "(0001)A", "cells_in_the_ending": 4, "outer_planes_before_relaxing": "Cd₃, S₄ at 0.8 Å", "on_the_relaxed_bare_face": "each element's outermost atom lies at a depth of 0.0 Å for S and 0.0 Å for Cd", "note": "The lattice lengths are the unstrained crystal's, and the bare levels the strained film's.", "hse06_gap_eV": 2.19, "r2scan_rvv10_gap_without_spin_orbit_coupling_eV": 1.59, "spin_orbit_coupling_included": true, "bare_ionisation_energy_eV": 6.3, "bare_electron_affinity_eV": 4.11}, "fit": "4 cells of CdS(0001)A on 3 of NiTiO₃(0001), with [2-1-10] along [10-10], in 65.4 Å² and 176 atoms; the film is strained by +4.7% and +4.7% in the plane and −4.8% along its normal", "values": {"valence_offset_eV": 0.55, "conduction_offset_eV": -1.43, "work_of_separation_J_per_m2": 0.9, "shortest_distance_across_A": 2.29, "interface_dipole_eV": 0.31, "alignment": "straddling (type I), with the lower conduction edge in CdS and the higher valence edge in CdS"}, "standard_errors": {"valence_offset_eV": 0.11, "conduction_offset_eV": 0.11, "interface_dipole_eV": 0.11}, "definitions": {"valence_offset_eV": "The film's valence edge less the substrate's.", "conduction_offset_eV": "The film's conduction edge less the substrate's.", "work_of_separation_J_per_m2": "The energy to part the interface into two relaxed slabs, with the film still strained.", "shortest_distance_across_A": "The shortest distance between an atom of the substrate and one of the film.", "interface_dipole_eV": "How far joining raises the film's levels against the substrate's, from where a common vacuum level puts them.", "standard_errors": "Rough allowances for tied endings, a field in a slab, charge in r²SCAN's bands or a semimetal's gap on the k-mesh. They aren't statistical, and leave out the method's own error."}, "search": ["the learned potential PET-MAD, with D3's dispersion, relaxed 32 placings of 2 pairs of endings, and has a work of separation of 0.99 J/m² for this one", "NiTiO₃ ends, before relaxing and in one cell of its face, in Ni, O₃ at 0.9 Å, Ti at 1.7 Å, Ti at 2.4 Å", "CdS(0001)A is made neutral by a partly filled outer plane, and ends, before relaxing and in 4 cells of its face, in Cd₃, S₄ at 0.8 Å", "the potential has no spin, and was given Mg in place of Ni"], "other_endings": ["in the same DFT with CdS ending in S, Cd₄ at 2.5 Å, which ranks 0.76 J/m² behind: valence offset −0.44 eV, conduction offset −2.42 eV, dipole −0.38 eV and work of separation 0.38 J/m², with a bare ionisation energy of 6.60 eV for CdS and S–Ni nearest across (its joined cell's furthest atom, of S, moved 2.70 Å; less sure, for a field in a slab, next to no gap in the joined cell, states deep in a bare slab's gap, a rearranged joined cell and a rearranged bare slab)"], "bonding": "shortest distance across 2.29 Å (S–Ni, the film's atom first); contacts within 1.17 times their covalent radii and 0.7 Å of both atoms' shortest: S–Ni 6.1 per nm² at 2.29–2.60 Å, Cd–O 3.1 per nm² at 2.35–2.38 Å, Cd–Ni 1.5 per nm² at 3.04 Å, Cd–Ti 1.5 per nm² at 3.33 Å", "magnetism": ["bulk NiTiO₃ is antiferromagnetic, with 1.6 µB on Ni, which came lowest from 8 collinear starts in VASP's r²SCAN before it was relaxed, by 3 meV for each magnetic atom; longer and non-collinear orders weren't tried, and the real crystal's may differ", "in our DFT code's spheres, which differ from VASP's, its magnetic atoms nearest the interface have 1.5 to 1.6 µB on Ni, against 1.5 µB on Ni at the bare face; inside the slab they have 1.6 µB on Ni", "NiTiO₃'s cells are counted as magnetic ones, and its slab's moments needn't cancel", "with spins started as in the bulk, the joined cell has 0.1 µB, and its parts 0.0"], "moments_of_the_structures_atoms_bohr_magnetons": [1.55, 0.08, 0.08, 0.08, 0.01, -0.04, -0.07, -0.07, -0.07, -1.62, -1.63, -0.07, -0.07, -0.07, -0.04, 0.05, 0.07, 0.07, 0.07, 1.62, 1.62, 0.07, 0.07, 0.07, 0.05, -0.04, -0.07, -0.07, -0.07, -1.62, -1.62, -0.07, -0.07, -0.07, -0.04, 0.0, 0.07, 0.04, 0.07, 1.54, 1.55, 0.08, 0.08, 0.08, 0.01, -0.04, -0.07, -0.07, -0.07, -1.62, -1.63, -0.07, -0.07, -0.07, -0.04, 0.05, 0.07, 0.07, 0.07, 1.62, 1.62, 0.07, 0.07, 0.07, 0.04, -0.04, -0.07, -0.07, -0.07, -1.62, -1.62, -0.07, -0.07, -0.07, -0.04, 0.01, 0.05, 0.07, 0.07, 1.5, 1.55, 0.08, 0.08, 0.08, 0.01, -0.04, -0.07, -0.07, -0.07, -1.62, -1.63, -0.07, -0.07, -0.07, -0.04, 0.05, 0.07, 0.07, 0.07, 1.62, 1.62, 0.07, 0.07, 0.07, 0.05, -0.04, -0.07, -0.07, -0.07, -1.62, -1.61, -0.07, -0.07, -0.07, -0.04, 0.01, 0.05, 0.07, 0.04, 1.57, -0.0, -0.0, -0.0, -0.0, -0.0, -0.0, -0.0, -0.0, -0.0, -0.0, 0.0, -0.0, -0.0, -0.0, -0.0, -0.0, -0.0, 0.0, 0.0, -0.0, 0.0, 0.0, -0.0, 0.0, 0.0, 0.0, 0.0, 0.0, 0.0, 0.0, 0.0, 0.0, 0.0, 0.0, 0.0, 0.0, 0.0, 0.0, 0.0, 0.0, 0.0, 0.0, 0.01, 0.0, 0.01, 0.0, 0.0, 0.01, -0.0, 0.02, 0.03, 0.02, 0.07, 0.0, 0.0, 0.0], "structure": {"cell_A": [[7.528, 4.346, 0.0], [-7.528, 4.346, 0.0], [0.0, 0.0, 53.76]], "symbols": "Ni O O O Ti Ti O O O Ni Ni O O O Ti Ti O O O Ni Ni O O O Ti Ti O O O Ni Ni O O O Ti Ti O O O Ni Ni O O O Ti Ti O O O Ni Ni O O O Ti Ti O O O Ni Ni O O O Ti Ti O O O Ni Ni O O O Ti Ti O O O Ni Ni O O O Ti Ti O O O Ni Ni O O O Ti Ti O O O Ni Ni O O O Ti Ti O O O Ni Ni O O O Ti Ti O O O Ni Cd S S S S Cd Cd Cd Cd S S S S Cd Cd Cd Cd S S S S Cd Cd Cd Cd S S S S Cd Cd Cd Cd S S S S Cd Cd Cd Cd S S S S Cd Cd Cd Cd S S S S Cd Cd Cd", "substrate_atoms": 120, "positions_from_the_learned_potential_A": [[-0.0, 5.8, 7.23], [-3.39, 3.08, 7.58], [1.85, 5.75, 7.58], [-5.99, 4.21, 7.58], [2.51, 7.24, 8.41], [2.51, 4.35, 8.92], [-4.18, 4.21, 9.79], [3.23, 5.86, 9.79], [0.95, 7.32, 9.79], [-0.0, 5.8, 10.75], [-5.02, 2.9, 11.27], [-0.82, 4.49, 12.22], [-0.72, 7.16, 12.22], [1.54, 5.74, 12.22], [0.0, 8.69, 13.01], [-0.0, 5.79, 13.63], [-1.69, 5.65, 14.42], [0.72, 7.33, 14.42], [0.97, 4.4, 14.42], [2.51, 7.24, 15.37], [2.51, 4.35, 15.82], [1.69, 5.94, 16.77], [-5.74, 4.26, 16.77], [-3.48, 2.84, 16.77], [0.0, 5.79, 17.56], [2.51, 7.24, 18.18], [0.82, 7.1, 18.98], [0.72, 4.43, 18.98], [-1.54, 5.85, 18.98], [-7.52, 4.35, 19.92], [0.0, 5.8, 20.46], [-3.36, 3.06, 21.33], [1.79, 5.7, 21.41], [-5.98, 4.26, 21.38], [-5.0, 2.91, 22.25], [2.53, 4.39, 22.77], [-4.1, 4.1, 23.53], [3.28, 5.84, 23.51], [0.96, 7.39, 23.59], [-0.0, 5.84, 24.2], [2.51, 1.45, 7.23], [-0.88, 7.43, 7.58], [-3.17, 5.75, 7.58], [4.05, 4.21, 7.58], [5.02, 2.9, 8.41], [-2.51, 4.35, 8.92], [5.86, 4.21, 9.79], [-1.79, 5.86, 9.79], [3.46, 2.97, 9.79], [2.51, 1.45, 10.75], [5.02, 2.9, 11.27], [-5.84, 4.49, 12.22], [1.79, 2.81, 12.22], [-3.48, 5.74, 12.22], [2.51, 4.35, 13.01], [2.51, 1.45, 13.63], [0.82, 1.31, 14.42], [3.23, 2.98, 14.42], [-4.05, 4.4, 14.42], [-2.51, 7.24, 15.37], [-2.51, 4.35, 15.82], [-3.33, 5.94, 16.77], [4.3, 4.26, 16.77], [-0.97, 7.19, 16.77], [-5.02, 5.79, 17.56], [5.02, 2.9, 18.18], [3.33, 2.76, 18.98], [-4.3, 4.43, 18.98], [0.97, 1.51, 18.98], [2.5, 4.34, 19.92], [2.5, 1.45, 20.46], [-0.86, 7.4, 21.42], [-3.2, 5.74, 21.37], [4.06, 4.24, 21.38], [-2.54, 7.23, 22.26], [-2.47, 4.3, 22.73], [5.87, 4.23, 23.7], [-1.86, 5.84, 23.63], [3.46, 2.97, 23.61], [-4.99, 5.67, 24.06], [5.02, 5.8, 7.23], [1.62, 3.08, 7.58], [-0.66, 1.4, 7.58], [-0.97, 4.21, 7.58], [-0.0, 2.9, 8.41], [-0.0, 8.69, 8.92], [0.84, 4.21, 9.79], [0.72, 1.51, 9.79], [-1.56, 2.97, 9.79], [-2.51, 1.45, 10.75], [-0.0, 2.9, 11.27], [4.2, 4.49, 12.22], [-3.23, 2.81, 12.22], [-0.97, 1.39, 12.22], [-2.51, 4.35, 13.01], [-2.51, 1.45, 13.63], [3.33, 5.65, 14.42], [-1.79, 2.98, 14.42], [5.99, 4.4, 14.42], [0.0, 2.9, 15.37], [7.53, 4.35, 15.82], [-0.82, 1.59, 16.77], [-0.72, 4.26, 16.77], [1.54, 2.84, 16.77], [-2.51, 1.45, 17.56], [-0.0, 2.9, 18.18], [-1.69, 2.76, 18.98], [5.74, 4.43, 18.98], [3.48, 5.85, 18.98], [-2.51, 4.35, 19.9], [5.02, 5.79, 20.47], [1.66, 3.04, 21.42], [-0.69, 1.38, 21.39], [-0.93, 4.27, 21.41], [0.0, 2.86, 22.29], [7.48, 4.34, 22.78], [0.92, 4.2, 23.74], [0.69, 1.48, 23.6], [-1.56, 2.96, 23.54], [-2.53, 1.54, 24.49], [5.73, 4.58, 46.53], [-0.6, 2.29, 45.71], [3.35, 4.58, 45.7], [-0.61, 6.86, 45.71], [-4.3, 4.58, 45.89], [-3.16, 2.6, 44.91], [0.71, 4.58, 45.22], [-3.16, 6.56, 44.91], [-6.59, 4.57, 44.91], [-3.05, 2.41, 42.39], [0.72, 4.58, 42.64], [-3.05, 6.74, 42.39], [-6.8, 4.58, 42.39], [-0.53, 2.4, 41.83], [3.23, 4.58, 41.83], [-0.53, 6.75, 41.83], [-4.29, 4.58, 41.83], [-0.53, 2.4, 39.27], [3.23, 4.58, 39.27], [-0.53, 6.75, 39.27], [-4.3, 4.58, 39.27], [-3.04, 2.4, 38.61], [0.72, 4.58, 38.61], [-3.04, 6.75, 38.61], [-6.81, 4.58, 38.61], [-3.04, 2.4, 36.05], [0.72, 4.58, 36.05], [-3.04, 6.75, 36.05], [-6.8, 4.58, 36.05], [-0.53, 2.4, 35.39], [3.23, 4.58, 35.39], [-0.53, 6.75, 35.39], [-4.29, 4.58, 35.39], [-0.53, 2.4, 32.83], [3.23, 4.58, 32.83], [-0.53, 6.75, 32.83], [-4.3, 4.58, 32.83], [-3.04, 2.4, 32.17], [0.72, 4.58, 32.17], [-3.04, 6.75, 32.17], [-6.81, 4.58, 32.17], [-3.13, 2.53, 29.63], [0.8, 4.48, 29.6], [-2.99, 6.79, 29.63], [-6.85, 4.55, 29.59], [-0.64, 2.4, 28.99], [3.34, 4.63, 28.93], [-0.49, 6.62, 29.13], [-4.33, 4.69, 28.94], [-0.83, 2.31, 26.46], [3.44, 4.81, 26.42], [-0.44, 6.55, 26.54], [-4.76, 5.52, 26.5], [1.31, 3.53, 26.0], [4.8, 2.8, 25.63], [-7.07, 4.5, 26.3]], "relaxed_positions_A": [[-0.0, 5.8, 7.23], [-3.39, 3.08, 7.58], [1.85, 5.75, 7.58], [-5.99, 4.21, 7.58], [2.51, 7.24, 8.41], [2.51, 4.35, 8.92], [-4.18, 4.21, 9.79], [3.23, 5.86, 9.79], [0.95, 7.32, 9.79], [-0.0, 5.8, 10.75], [-5.02, 2.9, 11.27], [-0.82, 4.49, 12.22], [-0.72, 7.16, 12.22], [1.54, 5.74, 12.22], [0.0, 8.69, 13.01], [0.0, 5.79, 13.63], [-1.69, 5.65, 14.42], [0.72, 7.33, 14.42], [0.97, 4.4, 14.42], [2.51, 7.24, 15.37], [2.51, 4.35, 15.82], [1.69, 5.94, 16.77], [-5.74, 4.26, 16.77], [-3.48, 2.84, 16.77], [0.0, 5.79, 17.56], [2.51, 7.24, 18.18], [0.82, 7.1, 18.98], [0.72, 4.43, 18.98], [-1.54, 5.85, 18.98], [-7.52, 4.34, 19.94], [0.0, 5.79, 20.38], [-3.34, 3.04, 21.29], [1.77, 5.72, 21.37], [-5.98, 4.27, 21.33], [-5.0, 2.94, 22.21], [2.54, 4.41, 22.67], [-4.13, 4.18, 23.46], [3.32, 5.85, 23.45], [0.93, 7.36, 23.58], [0.02, 5.81, 24.23], [2.51, 1.45, 7.23], [-0.88, 7.43, 7.58], [-3.17, 5.75, 7.58], [4.05, 4.21, 7.58], [5.02, 2.9, 8.41], [-2.51, 4.35, 8.92], [5.86, 4.21, 9.79], [-1.79, 5.86, 9.79], [3.46, 2.97, 9.79], [2.51, 1.45, 10.75], [5.02, 2.9, 11.27], [-5.84, 4.49, 12.22], [1.79, 2.81, 12.22], [-3.48, 5.74, 12.22], [2.51, 4.35, 13.01], [2.51, 1.45, 13.63], [0.82, 1.31, 14.42], [3.23, 2.98, 14.42], [-4.05, 4.4, 14.42], [-2.51, 7.24, 15.37], [-2.51, 4.35, 15.82], [-3.33, 5.94, 16.77], [4.3, 4.26, 16.77], [-0.97, 7.19, 16.77], [-5.02, 5.79, 17.56], [5.02, 2.9, 18.18], [3.33, 2.76, 18.98], [-4.3, 4.43, 18.98], [0.97, 1.51, 18.98], [2.5, 4.34, 19.93], [2.5, 1.44, 20.38], [-0.85, 7.38, 21.38], [-3.22, 5.73, 21.31], [4.07, 4.26, 21.33], [-2.55, 7.2, 22.18], [-2.45, 4.29, 22.69], [5.86, 4.27, 23.68], [-1.81, 5.85, 23.57], [3.43, 2.93, 23.52], [-4.98, 5.68, 24.17], [5.02, 5.8, 7.23], [1.62, 3.08, 7.58], [-0.66, 1.4, 7.58], [-0.97, 4.21, 7.58], [-0.0, 2.9, 8.41], [-0.0, 8.69, 8.92], [0.84, 4.21, 9.79], [0.72, 1.51, 9.79], [-1.56, 2.97, 9.79], [-2.51, 1.45, 10.75], [-0.0, 2.9, 11.27], [4.2, 4.49, 12.22], [-3.23, 2.81, 12.22], [-0.97, 1.39, 12.22], [-2.51, 4.35, 13.01], [-2.51, 1.45, 13.63], [3.33, 5.65, 14.42], [-1.79, 2.98, 14.42], [5.99, 4.4, 14.42], [0.0, 2.9, 15.37], [7.53, 4.35, 15.82], [-0.82, 1.59, 16.77], [-0.72, 4.26, 16.77], [1.54, 2.84, 16.77], [-2.51, 1.45, 17.56], [0.0, 2.9, 18.18], [-1.69, 2.76, 18.98], [5.74, 4.43, 18.98], [3.48, 5.85, 18.98], [-2.51, 4.35, 19.92], [5.02, 5.8, 20.38], [1.67, 3.03, 21.33], [-0.72, 1.37, 21.34], [-0.92, 4.28, 21.36], [0.02, 2.86, 22.22], [7.46, 4.33, 22.73], [0.89, 4.21, 23.61], [0.76, 1.48, 23.52], [-1.58, 2.91, 23.48], [-2.55, 1.56, 24.5], [5.73, 4.6, 46.46], [-0.6, 2.3, 45.64], [3.36, 4.6, 45.63], [-0.6, 6.88, 45.64], [-4.3, 4.59, 45.81], [-3.15, 2.62, 44.84], [0.71, 4.59, 45.14], [-3.15, 6.57, 44.84], [-6.58, 4.58, 44.84], [-3.04, 2.43, 42.32], [0.73, 4.59, 42.56], [-3.04, 6.76, 42.32], [-6.79, 4.59, 42.32], [-0.53, 2.42, 41.76], [3.24, 4.59, 41.76], [-0.53, 6.77, 41.76], [-4.29, 4.59, 41.76], [-0.53, 2.42, 39.2], [3.24, 4.59, 39.2], [-0.53, 6.77, 39.2], [-4.29, 4.59, 39.2], [-3.04, 2.42, 38.54], [0.73, 4.59, 38.54], [-3.04, 6.77, 38.54], [-6.8, 4.59, 38.54], [-3.04, 2.42, 35.98], [0.73, 4.59, 35.98], [-3.04, 6.77, 35.98], [-6.8, 4.59, 35.98], [-0.53, 2.42, 35.32], [3.24, 4.59, 35.32], [-0.53, 6.77, 35.32], [-4.29, 4.59, 35.32], [-0.53, 2.42, 32.76], [3.24, 4.59, 32.76], [-0.53, 6.77, 32.76], [-4.29, 4.59, 32.76], [-3.04, 2.42, 32.1], [0.73, 4.59, 32.1], [-3.04, 6.77, 32.1], [-6.8, 4.59, 32.1], [-3.12, 2.53, 29.57], [0.79, 4.48, 29.53], [-2.99, 6.8, 29.57], [-6.85, 4.56, 29.54], [-0.64, 2.38, 28.86], [3.34, 4.64, 28.79], [-0.49, 6.64, 28.99], [-4.33, 4.69, 28.86], [-0.86, 2.29, 26.33], [3.42, 4.85, 26.29], [-0.46, 6.58, 26.4], [-4.73, 5.49, 26.43], [1.28, 3.55, 25.84], [4.81, 2.86, 25.45], [-7.06, 4.5, 26.02]], "largest_force_eV_per_A": 0.069}, "notes_on_the_results": {"warnings": ["The slab of CdS carries a field, by which its levels are put 0.72 eV higher at the interface than in its middle. The values are less sure for that.", "Alone, the slab of CdS has states deep in its gap, as a face that isn't fully reconstructed does. Its bare levels, the dipole and the work may therefore be far from a real surface's, and so may the line-up where the crystals hardly bond.", "The joined cell has next to no gap in r²SCAN, so the offsets depend on how the states there are filled."]}, "run_times": ["structure search with the learned potential PET-MAD and D3 (176 atoms): 508 s on 16 vCPUs (AMD EPYC).", "r²SCAN+rVV10 potentials and edges of a bulk crystal in our DFT code, 2 runs (4 to 20 atoms): 5 to 50 s each on 16 vCPUs (Intel Xeon).", "HSE06 band edges of a bulk crystal in our DFT code (20 atoms): 26 s on 60 vCPUs (Intel Xeon).", "HSE06 band edges of a bulk crystal in our DFT code (4 atoms): 23 s on 16 vCPUs (Intel Xeon).", "r²SCAN+rVV10 relaxation of a slab in our DFT code, 5 runs (56 to 176 atoms): 60 to 2,246 s each on 16 vCPUs (AMD EPYC, Intel Xeon).", "r²SCAN+rVV10 single point of a slab in our DFT code, 2 runs (176 atoms): 617 to 636 s each on 60 vCPUs (Intel Xeon).", "r²SCAN+rVV10 single point of a slab in our DFT code, 3 runs (56 to 120 atoms): 128 to 241 s each on 16 vCPUs (AMD EPYC, Intel Xeon)."]}